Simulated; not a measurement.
{"material": "Pm-3m HoHg(100) on Pbca HfO₂(010)", "family": "metals on semiconductors and insulators", "design": {"substrate": "HfO2 Pbca", "film": "HoHg", "fit": 1}, "method": "One abrupt interface between two stoichiometric slabs in vacuum, at 0 K, with the film strained to the substrate. Indices are on the axes of each space group's standard setting. Each crystal was relaxed beforehand in r²SCAN+rVV10 in VASP. The learned potential PET-MAD ranked its faces and endings, and with D3 chose the arrangement, and but for magnetic metals and some other magnets set the film's thinning and inner displacements and each slab's far face, which DFT holds as they are. r²SCAN+rVV10 in our DFT code (PAW, 480 eV, dipole correction) relaxed up to 6 Å on each side of the interface, and the same atoms of each slab alone, for up to three pairs of endings. The values are those of the pair with the highest work of separation less the cost of its two cuts, which is the potential's less what the bare slabs gain in DFT. Band edges are those of the unstrained bulk crystals in HSE06, plus any spin–orbit shift from r²SCAN in VASP, lined up by the atoms' potentials in each slab's middle, and followed to the interface along any field there.", "check_against_measurements": {"summary": "The barriers were compared with published measurements on 249 pairs, whatever face was measured and with a pair's two barriers related by its measured gap, and were 0.45 eV off for electrons and 0.53 for holes (root mean square), with the largest misses on wide gaps. Their differences between two substrates under one metal beat predicting none, though for electrons only narrowly without the gaps of over 5 eV, but those between two metals on one substrate didn't: they were 0.44 eV off against 0.38, though 70% of those measured at 0.2 eV or more had the right sign. The works were compared with those of 62 pairs, mostly from liquid drops on ceramics or glass and then raised by 28% (the median by which the solid metals' calculated surface energies exceed their liquids' measured surface tensions), and were 0.76 J/m² too high on average, most of all on nitrides, SiC and diamond, and their differences were worse than predicting none (1.04 against 0.54 J/m²). The dipole is unchecked. Where two metals' barriers were calculated to differ by 0.65 eV or more, the measured difference was typically a third of that, so a ranking of metals is the calculation's, and may not hold in real contacts. The 25 electron barriers that were calculated at 0.6 eV or less, with 1.5 eV or more for holes, were 0.5 eV too low on average. About a fifth of the library was added after this comparison: most of its magnets, ordered alloys and semimetals, every crystal of over 24 atoms, and those with Pr, Nd or a noble gas. Eleven electron barriers with those metals, seven of them Cr's, were then 0.77 eV off, or 0.43 without Cr on BN, which was 2.2 eV too low. Three more were stopped unfinished.", "properties": {"electron barrier": {"bar": "missed, with an error in a change of substrate of 0.63 eV, against a bar of 0.40 and 1.31 for predicting no change", "least_change_taken_as_resolved": "0.65 eV"}, "hole barrier": {"bar": "missed, with an error in a change of substrate of 0.80 eV, against a bar of 0.40 and 1.71 for predicting no change", "least_change_taken_as_resolved": "0.8 eV"}}, "failed": {"a barrier's change between two metals on one substrate": "an error of 0.44 eV, against a bar of 0.40 and 0.38 for predicting no change", "work of separation": "an error in a change of 1.04 J/m², against a bar of 0.45 and 0.54 for predicting no change"}}, "known_limit": "Against measurements of liquid metals on crystals with a gap, this method's works of separation did worse than predicting no change. They are those of ideal, clean faces, and can be many times the measured ones, above all on diamond, SiC and nitrides. Where our DFT code holds a lanthanide's 4f shell in the core, it uses pslibrary's PAW files with an added f projector. That projector was set by agreement with VASP, so a repeat in VASP isn't wholly independent.", "warnings": ["The 4f electrons of Ho are held in the core, as for a trivalent atom, by pslibrary's PAW files with an added f projector that was set by agreement with VASP.", "Nothing tests how far the two crystals would react in time, or whether this interface could be grown. Other faces, endings or oxygen contents can give very different values."], "substrate": {"formula": "HfO2", "space_group": "Pbca", "lattice_lengths_A": [5.037, 9.968, 5.214], "face": "(010)", "cells_in_the_ending": 1, "outer_planes_before_relaxing": "O₂, Hf₂ at 0.9 Å, O₂ at 1.8 Å, O₂ at 2.3 Å", "on_the_relaxed_bare_face": "each element's outermost atom lies at a depth of 0.0 Å for O and 1.0 Å for Hf", "hse06_gap_eV": 6.01, "r2scan_rvv10_gap_without_spin_orbit_coupling_eV": 4.88, "spin_orbit_coupling_included": true, "bare_ionisation_energy_eV": 8.65, "bare_electron_affinity_eV": 2.64}, "film": {"formula": "HoHg", "space_group": "Pm-3m", "lattice_lengths_A": [3.66, 3.66, 3.66], "face": "(100)", "cells_in_the_ending": 1, "outer_planes_before_relaxing": "Ho, Hg at 1.8 Å", "on_the_relaxed_bare_face": "each element's outermost atom lies at a depth of 0.0 Å for Ho and 1.6 Å for Hg", "note": "The lattice lengths are the unstrained crystal's, and the bare levels the strained film's.", "bare_work_function_eV": 3.4}, "fit": "2 cells of HoHg(100) on 1 of HfO₂(010), with [01-1] along [100], in 26.3 Å² and 64 atoms; the film is strained by +0.7% and −2.7% in the plane and +1.5% along its normal", "values": {"electron_barrier_eV": 0.98, "hole_barrier_eV": 5.03, "work_of_separation_J_per_m2": 3.62, "shortest_distance_across_A": 2.23, "interface_dipole_eV": -0.22}, "standard_errors": {}, "definitions": {"electron_barrier_eV": "The substrate's conduction edge less the Fermi level.", "hole_barrier_eV": "The Fermi level less the substrate's valence edge.", "work_of_separation_J_per_m2": "The energy to part the interface into two relaxed slabs, with the film still strained.", "shortest_distance_across_A": "The shortest distance between an atom of the substrate and one of the film.", "interface_dipole_eV": "How far joining raises the film's levels against the substrate's, from where a common vacuum level puts them."}, "search": ["the learned potential PET-MAD, with D3's dispersion, relaxed 32 placings of 2 pairs of endings, and has a work of separation of 3.52 J/m² for this one", "HfO₂ ends, before relaxing and in one cell of its face, in O₂, Hf₂ at 0.9 Å, O₂ at 1.8 Å, O₂ at 2.3 Å", "HoHg ends, before relaxing and in one cell of its face, in Ho, Hg at 1.8 Å", "the potential has no spin, and was given Y in place of Ho"], "other_endings": [], "bonding": "shortest distance across 2.23 Å (Ho–O, the film's atom first); contacts within 1.17 times their covalent radii and 0.7 Å of both atoms' shortest: Ho–O 15.2 per nm² at 2.23–2.24 Å", "structure": {"cell_A": [[5.037, 0.0, 0.0], [0.0, 5.214, 0.0], [0.0, 0.0, 48.0]], "symbols": "O O Hf Hf O O O O Hf Hf O O O O Hf Hf O O O O Hf Hf O O O O Hf Hf O O O O Hf Hf O O O O Hf Hf O O O O Hf Hf O O Hg Ho Hg Ho Hg Ho Hg Ho Hg Ho Hg Ho Hg Ho Hg Ho", "substrate_atoms": 48, "positions_from_the_learned_potential_A": [[4.57, 4.41, 7.0], [2.06, 3.42, 7.0], [3.69, 2.94, 8.01], [1.17, 4.88, 8.0], [2.49, 1.2, 8.81], [5.0, 1.41, 8.81], [2.56, 3.92, 9.43], [0.04, 3.9, 9.43], [1.27, 2.38, 10.26], [3.79, 0.23, 10.26], [0.63, 0.66, 11.2], [3.15, 1.95, 11.21], [3.17, 4.57, 12.02], [0.65, 3.25, 12.02], [3.81, 2.79, 12.96], [1.29, 5.03, 12.96], [5.02, 1.24, 13.87], [2.51, 1.36, 13.87], [0.01, 3.97, 14.34], [2.53, 3.85, 14.34], [1.23, 2.42, 15.26], [3.75, 0.18, 15.26], [1.86, 0.64, 16.19], [4.37, 1.96, 16.19], [4.37, 4.57, 17.01], [1.86, 3.25, 17.01], [3.75, 2.79, 17.94], [1.23, 5.03, 17.94], [2.53, 1.24, 18.86], [0.01, 1.36, 18.86], [2.51, 3.97, 19.33], [5.02, 3.85, 19.33], [1.29, 2.42, 20.24], [3.81, 0.18, 20.24], [0.61, 0.68, 21.25], [3.12, 1.92, 21.25], [3.16, 4.54, 22.01], [0.64, 3.28, 22.01], [3.84, 2.78, 22.92], [1.32, 5.04, 22.92], [0.03, 1.33, 23.95], [2.56, 1.28, 23.95], [0.08, 4.0, 24.36], [2.6, 3.82, 24.36], [1.29, 2.45, 25.26], [3.81, 0.15, 25.28], [2.55, 1.32, 26.52], [0.03, 1.3, 26.52], [1.29, 2.63, 41.0], [1.3, 0.03, 39.28], [1.3, 2.65, 37.39], [1.3, 0.03, 35.48], [1.3, 2.64, 33.62], [1.3, 0.03, 31.73], [1.29, 2.66, 29.84], [1.29, 0.07, 27.91], [3.81, 0.03, 41.0], [3.81, 2.63, 39.28], [3.81, 0.04, 37.39], [3.81, 2.64, 35.48], [3.81, 0.03, 33.62], [3.82, 2.62, 31.72], [3.81, 0.01, 29.85], [3.81, 2.58, 27.89]], "relaxed_positions_A": [[4.57, 4.41, 7.0], [2.06, 3.42, 7.0], [3.69, 2.94, 8.01], [1.17, 4.88, 8.0], [2.49, 1.2, 8.81], [5.0, 1.41, 8.81], [2.56, 3.92, 9.43], [0.04, 3.9, 9.43], [1.27, 2.38, 10.26], [3.79, 0.23, 10.26], [0.63, 0.66, 11.2], [3.15, 1.95, 11.21], [3.17, 4.57, 12.02], [0.65, 3.25, 12.02], [3.81, 2.79, 12.96], [1.29, 5.03, 12.96], [5.02, 1.24, 13.87], [2.51, 1.36, 13.87], [0.01, 3.97, 14.34], [2.53, 3.85, 14.34], [1.23, 2.42, 15.26], [3.75, 0.18, 15.26], [1.86, 0.64, 16.19], [4.37, 1.96, 16.19], [4.37, 4.57, 17.01], [1.86, 3.25, 17.01], [3.75, 2.79, 17.94], [1.23, 5.03, 17.94], [2.53, 1.24, 18.86], [0.01, 1.36, 18.86], [2.51, 3.97, 19.33], [5.02, 3.85, 19.33], [1.29, 2.42, 20.24], [3.81, 0.18, 20.24], [0.64, 0.66, 21.2], [3.16, 1.94, 21.2], [3.18, 4.55, 21.98], [0.66, 3.27, 21.98], [3.85, 2.77, 22.93], [1.33, 5.05, 22.93], [0.04, 1.34, 23.93], [2.56, 1.28, 23.93], [0.07, 4.0, 24.3], [2.58, 3.82, 24.3], [1.28, 2.49, 25.3], [3.8, 0.13, 25.3], [2.54, 1.32, 26.49], [0.02, 1.29, 26.49], [1.29, 2.61, 40.8], [1.29, 0.01, 39.08], [1.29, 2.63, 37.18], [1.29, 0.01, 35.27], [1.29, 2.62, 33.41], [1.29, -0.01, 31.6], [1.29, 2.55, 29.82], [1.29, 0.03, 27.83], [3.8, 0.0, 40.8], [3.81, 2.61, 39.08], [3.81, 0.02, 37.18], [3.81, 2.62, 35.27], [3.81, 0.01, 33.41], [3.81, 2.64, 31.6], [3.8, 0.07, 29.82], [3.8, 2.58, 27.83]], "largest_force_eV_per_A": 0.023}, "run_times": ["structure search with the learned potential PET-MAD and D3 (64 atoms): 136 s on 16 vCPUs (AMD EPYC).", "r²SCAN+rVV10 potentials and edges of a bulk crystal in our DFT code (24 atoms): 12 s on 16 vCPUs (Intel Xeon).", "HSE06 band edges of a bulk crystal in our DFT code (24 atoms): 25 s on 60 vCPUs (AMD EPYC).", "r²SCAN+rVV10 relaxation of a slab in our DFT code, 3 runs (16 to 64 atoms): 48 to 184 s each on 16 vCPUs (AMD EPYC).", "r²SCAN+rVV10 single point of a slab in our DFT code, 3 runs (16 to 64 atoms): 14 to 101 s each on 16 vCPUs (AMD EPYC)."]}